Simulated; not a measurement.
{"property": "ideal shear strength", "host": "GeTe", "host_structure": "polar rhombohedral", "load": "shear on (0 0 0 1) along [-1 2 -1 0]", "series": ["Ideal strengths of polar rhombohedral GeTe", "The ideal strength of polar rhombohedral crystals in shear on (0 0 0 1) along [-1 2 -1 0]"], "definition": "The crystal's (0 0 0 1) planes, whose normal is z, are sheared evenly towards [-1 2 -1 0], which is x, with its atoms and the other five stresses relaxed. The ideal strength is the first peak of the true stress against the engineering strain, along a path that keeps the cell's periodicity and the symmetry that the load leaves. It is an upper bound for a crystal with no defects, and real ones usually fail far below it.", "method": "r²SCAN, PBEsol and RPBE each relaxed the crystal and followed its own path, in VASP 6.6.1 (a patched build), in a cell of 2 atoms with 5,832 k-points and Gaussian smearing of 0.1 eV. All values are from plane waves to 600 eV and the PAW datasets Ge_d_GW and Te (but Te_GW in HSE06). Stresses were corrected for the basis's Pulay stress. An optimiser of ours relaxed whatever the load's symmetry leaves free, until what was left should change the stress by about 1% or 0.02 GPa, though a point, even the peak, can be some 6% high where the crystal is about to give way. The highest point was then nudged, within that symmetry, and relaxed again more tightly. A fall of under 2% or 0.03 GPa isn't counted as a peak. The peak is the highest calculated point, so its strain can be off by half a step, and its stress can be about 2% low. HSE06 is a single point at r²SCAN's peak, on 125 k-points. Its stress is the slope of its energy along that path, with r²SCAN's change to the finer mesh added, so it only estimates its own peak. The runs had no spin. r²SCAN's path was tested near its highest stress, and further back if it was unstable there. The test took the phonons by finite displacements (Phonopy), at the 16 wavevectors of a supercell of 32 atoms with 36 k-points, and long waves in every direction from the elastic constants under that stress. It misses instabilities at other wavevectors, and any that has healed by that strain. Wavevectors are in the conventional cell's reciprocal vectors. Gaps are those on the k-mesh. There is no spin–orbit coupling, zero-point motion or temperature.", "known_errors": "On the cases calculated so far, the main method missed its check against published measurements, most of them taken from abstracts or at second hand: a crystal's lowest limit in shear differed from the stress at an indenter's first pop-in by 38% (1.9 GPa) at the median of 22 crystals, and was the higher in 12, and the order was right in 83% of the pairs whose measurements differ by over 30%. In a sample of cases, a finer k-mesh with less smearing moved most peaks by under 1%, but several metals' by up to 7%. Where a curve pauses, the mesh can also decide whether that pause counts as the first peak, and so change the value severalfold. Single points in a second code, our DFT code, on the same structures gave most peak stresses within 2%, and all over 1 GPa within 6%. Where PBEsol's peak was estimated in the same way as HSE06's, as a test, it missed that functional's own by 1% at the median, but by over 10% in a few cases.", "doubts": ["Some of these results are doubtful; see the notes after them."], "peak_stress_GPa": {"r2SCAN": 0.79, "PBEsol": 0.39, "RPBE": 0.65, "HSE06": 0.97}, "agreement": "The methods span 0.58 GPa, or 83% of their mean size.", "strain_at_the_peak_percent": {"r2SCAN": 5.7, "PBEsol": 1.92, "RPBE": 7.0}, "how_the_path_ends": {"r2SCAN": "The stress falls steeply or the crystal gives way between the peak and a strain of 6.1%.", "PBEsol": "The stress falls steeply or the crystal gives way between the peak and a strain of 2.2%. It then rises again, to at least 0.82 GPa at a strain of 3.5%.", "RPBE": "The stress falls steeply or the crystal gives way between the peak and a strain of 7.4%. It then rises again, to at least 0.74 GPa at a strain of 10.5%."}, "earlier_instability": "In r²SCAN no tested phonon or long wave is clearly unstable at a strain of 5.2%, where the stress is 100% of its highest.", "peak_stress_over_modulus_under_this_load_r2SCAN": 0.043, "unstrained_crystal": {"space_group": "R3m (160)", "conventional_cell_to_which_the_indices_refer": {"r2SCAN": {"a_ang": 4.19, "c_ang": 11.051, "gamma": 120.0}, "PBEsol": {"a_ang": 4.164, "c_ang": 10.444, "gamma": 120.0}, "RPBE": {"a_ang": 4.261, "c_ang": 11.35, "gamma": 120.0}}, "modulus_under_this_load_from_the_elastic_constants_r2SCAN_GPa": 18.2, "the_same_from_a_parabola_through_the_path's_first_three_points_r2SCAN_GPa": 19.2, "structure_r2SCAN": {"cell_ang": [[0.0, -2.419, 3.684], [2.095, 1.209, 3.684], [-2.095, 1.209, 3.684]], "atoms_ang": ["Ge 0.000 0.000 2.564", "Te 0.000 0.000 8.487"]}}, "path_r2SCAN": {"columns": ["strain_percent", "stress_GPa", "energy_meV_per_atom", "volume_change_percent", "strain_along_z_percent", "the_Ge–Te_bond_that_stretches_most_ang", "gap_eV"], "rows": ["0.0 | 0.0 | 0.0 | 0.0 | 0.0 | 3.297 | 0.59", "1.4 | 0.26 | 0.3 | 0.0 | 0.0 | 3.328 | 0.58", "3.5 | 0.59 | 1.9 | 0.3 | 0.2 | 3.378 | 0.56", "4.4 | 0.71 | 2.9 | 0.4 | 0.2 | 3.394 | 0.56", "5.2 | 0.78 | 4.0 | 0.5 | 0.2 | 3.415 | 0.55", "5.7 | 0.79 | 4.6 | 0.4 | -0.2 | 3.415 | 0.56", "6.1 | 0.75 | 5.1 | 0.4 | -0.6 | 3.417 | 0.57"]}, "tests_of_stability_r2SCAN": {"columns": ["strain_percent", "lowest_phonon", "stiffness_of_the_softest_long_wave_GPa"], "rows": ["5.2 | 1.29 THz at q = (0.25, -0.25, -1) | 4.6"]}, "path_PBEsol_strain_percent_and_stress_GPa": "0.0 0.0; 0.7 0.2; 1.4 0.35; 1.92 0.39; 2.2 0.35", "path_RPBE_strain_percent_and_stress_GPa": "0.0 0.0; 1.4 0.17; 3.5 0.43; 5.2 0.56; 6.1 0.62; 7.0 0.65; 7.4 0.59", "at_the_highest_stress_r2SCAN": {"space_group": "P1 (1)", "stresses_xx_yy_zz_yz_xz_xy_GPa_tension_positive": [0.0, -0.01, -0.01, -0.01, 0.79, 0.0], "bonds_in_the_cell_with_their_lengths_unstrained_and_here_ang": ["1 Ge–Te: 3.30 to 3.42", "1 Ge–Te: 2.82 to 2.91", "1 Ge–Te: 3.30 to 3.35", "1 Ge–Te: 2.82 to 2.79", "1 Ge–Te: 2.82 to 2.78", "1 Ge–Te: 3.30 to 3.13"], "structure": {"cell_ang": [[0.132, -2.358, 3.676], [2.364, 1.256, 3.676], [-1.869, 1.256, 3.676]], "atoms_ang": ["Ge 0.081 0.012 2.564", "Te 0.547 0.141 8.465"]}}, "gaps_there_on_HSE06's_mesh_eV": {"HSE06": 0.91, "r2SCAN": 0.76}, "notes_on_the_results": {"doubts": ["HSE06's estimate is rough, since on its coarser k-mesh the same estimate of r²SCAN's own stress is 19% off.", "The functionals peak at very different strains, so they may not fail in the same way."]}, "run_times": ["r²SCAN relaxation of the crystal, in VASP (2 atoms): 570 s on 16 vCPUs (AMD EPYC).", "r²SCAN relaxations along the path, in VASP, 7 runs (2 atoms): 1,391 to 5,900 s each on 16 vCPUs (AMD EPYC).", "HSE06 single point at the peak, in VASP (2 atoms): 581 s on 32 vCPUs (AMD EPYC).", "r²SCAN single point at the peak, in VASP (2 atoms): 23 s on 16 vCPUs (AMD EPYC).", "r²SCAN phonons and stiffness of the unstrained crystal, in VASP (32 atoms): 3,924 s on 32 vCPUs (AMD EPYC).", "r²SCAN phonons and stiffness of the strained crystal, in VASP (32 atoms): 14,811 s on 32 vCPUs (Intel Xeon).", "PBEsol relaxation of the crystal, in VASP (2 atoms): 159 s on 16 vCPUs (AMD EPYC).", "PBEsol relaxations along the path, in VASP, 4 runs (2 atoms): 1,318 to 2,046 s each on 16 vCPUs (AMD EPYC).", "RPBE relaxation of the crystal, in VASP (2 atoms): 196 s on 16 vCPUs (AMD EPYC).", "RPBE relaxations along the path, in VASP, 6 runs (2 atoms): 726 to 2,685 s each on 16 vCPUs (AMD EPYC)."]}